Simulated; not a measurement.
{"formula": "Ca2Nb2O7", "space_group": "Cmc2_1", "property": "effective masses", "method": {"name": "r²SCAN without spin–orbit coupling or phonons, as the bare bands' conductivity masses, averaged over each edge's carriers at 300 K", "program": "The DFT code and BoltzTraP2 26.3.1", "known_error": "In our tests against HSE06 with spin–orbit coupling, r²SCAN's mean masses were 8% off for the electrons of 12 semiconductors and 13% off for the holes of nine, which were mostly too light."}, "notes": ["A carrier's mass is the harmonic mean over directions.", "The distance to the next band is the least at one k-point, among the states within 0.1 eV of the edge.", "Values are capped at 50 mₑ. A heavier mass is only rough, and the interpolation's noise can make it far too light.", "Coordinates of k are in the reciprocal axes of the conventional cell.", "The remaining notes are on the crystal's structure and ground state.", "In a wide-gap oxide of Ti, V, Nb, Ta, Mo or W, the gap in r²SCAN is typically 0 to 15% below the measured edge of absorption, by our tests."], "values": {"electron_mass_mₑ": 1.8, "electron_masses_by_direction_mₑ": {"along a": 0.73, "along c": 4.5, "along b": 15}, "electron_density_of_states_mass_mₑ": 2.6, "effective_density_of_conduction_states_at_300_K_per_cm3": 1e+20, "conduction_bottom_at": "Γ", "distance_to_the_next_conduction_band_eV": 0.02, "hole_mass_mₑ": 2.8, "hole_masses_by_direction_mₑ": {"along a": 1.2, "along c": 5.0, "along b": "over 50"}, "hole_density_of_states_mass_mₑ": 5.2, "effective_density_of_valence_states_at_300_K_per_cm3": 3e+20, "valence_top_at": "zone-boundary point k = (0.5, 0.5, 0)", "distance_to_the_next_valence_band_eV": 0.0}, "structure": {"cell": {"a": 3.879, "b": 26.363, "c": 5.594}, "sites": [["Ca", "4a", 0, 0.0505, 0], ["Ca", "4a", 0, 0.2127, 0.4448], ["Nb", "4a", 0, 0.3388, 0.4875], ["Nb", "4a", 0, 0.4415, 0.0109], ["O", "4a", 0, 0.0452, 0.5534], ["O", "4a", 0, 0.1485, 0.0271], ["O", "4a", 0, 0.2829, 0.6988], ["O", "4a", 0, 0.3007, 0.2139], ["O", "4a", 0, 0.3839, 0.8358], ["O", "4a", 0, 0.4111, 0.339], ["O", "4a", 0, 0.4858, 0.735]], "relaxed_in": "r²SCAN", "starting_structure": "a guess, made by putting other elements into another crystal's structure, and relaxing or resizing it with learned potentials"}, "ground_state": {"method": "r²SCAN", "program": "dft", "energy_above_hull_meV_per_atom": 22, "magnetic_order": "none"}, "notes_on_the_results": {"notes": ["Holes, whose edge lies at the zone-boundary point k = (0.5, 0.5, 0): 1.17 mₑ along a, 5.04 along c and 96 along b, with a harmonic mean of 2.82. Their density-of-states mass, with all bands and valleys, is 5.19 mₑ. At the edge's own wavevector, the next band lies 0.04 eV lower. Among the states within 0.1 eV of the edge, that vertical distance falls to zero.", "The remaining notes are on the crystal's structure and ground state.", "The crystal lies 22 meV per atom above another structure of this formula, in space group Pna2_1."]}, "run_times": {"this_property": ["r²SCAN single point with band energies, 4 runs (22 atoms, 40 k-points): from 23 s (bands at 62 k-points) to 42 s (bands at 195 k-points) on 16 vCPUs (AMD EPYC), summing to 2.4 min.", "r²SCAN single point with band energies (22 atoms, 40 k-points, bands at 1 k-point): 22 s on 4 vCPUs (AMD EPYC).", "BoltzTraP2, band interpolation and Boltzmann transport (22 atoms, 8 bands, 217 irreducible k-points): 4 s on 4 vCPUs (AMD EPYC).", "Together these used 39 vCPU-minutes."]}}